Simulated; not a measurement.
{"subject": "Diffusion of Cl in place of Al, with one Al vacancy, along the Σ5 (310)[001] symmetric tilt boundary of Al3Sc (L12)", "series": ["Vacancies, alone or with a guest, diffusing along the Σ5 (310)[001] symmetric tilt boundary of Al3Sc (L12), in which the moving element changes", "Diffusion of Cl in place of Al, with one Al vacancy, along grain boundaries of Al3Sc (L12), in which the boundary changes"], "method": "Plane-wave PAW r²SCAN, at a cutoff of 360 eV, with no spin–orbit coupling, zero-point energy, tunnelling or entropy. The periodic cell has 176 sites and one defect, 8.2 Å from its images. Its size is fixed, as are the atoms at its second boundary, 14.6 Å away. The perfect crystal's cell has 108 sites, and meshes that are about as dense. A learned potential proposed the defect's forms and the hops between them, some of several atoms at once, within about 4.5 Å of the boundary. An optimiser of ours then relaxed on r²SCAN's forces the forms that might be lowest, and the forms and saddles of the lowest routes, aiming at 0.03 eV/Å, on 4 k-points and with a Gaussian smearing of 0.25 eV. Those runs had no spin. It passed by those of the host's hops that the potential, corrected by the case's DFT results, put about 0.3 eV or more under their route's top. Hops in which atoms pass from site to site in a ring round the cell, or that take an antisite about half its width from the rest of the defect, were left out. Each relaxed hop was traced from end to end, in steps that move no atom by more than about 1 Å, so a short one may have no points but its ends and its top. No frequencies were calculated. Each energy is a single point on 19 k-points, with a search for lower electronic states, extrapolated from a smearing of 0.15 eV. There the program solves a few k-points and interpolates to the rest, and the search's trials take a coarser mesh. The other methods are such single points on r²SCAN's deciding structures, on 19 k-points, scaled to their own volume of Al3Sc: PBEsol (390 eV, lengths × 0.9961) and RPBE (390 eV, lengths × 1.0128). Lengths, charges and moments are r²SCAN's. A route is a chain of hops that carries Cl on without end, at least partly along the named direction, and its migration barrier is its highest point over that defect's lowest form. A guest and its vacancy or extra atom travel together, within about half the cell's width, so routes on which they part are left out. Of the host's atoms only Al was sent from site to site, so forms and routes with antisites weren't sought, though any that turned up count. They could raise or lower the barrier. Each migration barrier counts from the lowest state in its own cell, so where the boundary binds the mover it can have a higher one than the crystal and still carry more.", "known_errors": "In random cases without a gap, a second search, twice as hard and on another potential, changed the easiest direction's value by 0.03 eV on average (2% of the mean value), and by over 0.1 eV in 4 of 32, and the other direction's by 0.02 eV on average (1% of the mean value), and by over 0.1 eV in 3 of 32. In tests, mostly of metals' grain boundaries, a new search in a cell of about twice the area changed the easiest direction's value by 0.15 eV on average (8% of the mean value), and by over 0.1 eV in 7 of 12, and the other direction's by 0.13 eV on average (6% of the mean value), and by over 0.1 eV in 3 of 11. One ordered boundary or interface at 0 K isn't a real one, which is more disordered and has many routes. ", "lab_check": "Too few measurements could be compared to pass or fail our migration barriers in conducting compounds. The mean error of r²SCAN was 1.56 eV for 3 loosely measured activation energies of guests in films of TiN (205% of their size, with all of ours too high). Such measurements disagree widely, and a film may have open gaps between its grains.", "clean_boundary": {"method": "r²SCAN", "crystal": "L12", "sigma": 5, "disorientation_deg": 36.87, "energy_J_m2": 0.948, "excess_volume_A": 0.36, "work_of_separation_J_m2": 2.34, "roomiest_hole_radius_A": 2.33, "roomiest_hole_radius_in_the_bulk_A": 2.04, "repeat_in_coincidence_cells": 1, "found_by": "A search of 14,203 trials on interatomic potentials, ranked by the learned PET-MAD, varied the grains' slide, the boundary's number of atoms and its repeat, at the crystal's composition. r²SCAN relaxed the lowest candidates, and this is the lowest of those that ended soundly, or the simplest that ties with it."}, "in_the_perfect_crystal": [{"defect": "Cl in place of Al, with one Al vacancy", "searched": {"PET-MAD": {"starts": 30, "forms": 9, "paths": 38}, "r²SCAN": {"forms": 3, "paths": 2, "further_tops_looked_at": 4}}, "forms": [{"form": "A", "Cl": {"neighbours_A": {"Sc": [2.52, 2.53], "Al": [2.62, 2.63]}, "next_atom_beyond_those_A": 3.22, "Voronoi_volume_A3": 21.6, "from_the_nearest_Al_site_A": 1.38, "Bader_charge_e": -0.97}, "emptiest_Al_site_before_it_was_emptied": {"neighbours_A": {"Sc": [2.89, 2.89, 2.89, 2.89], "Al": [2.89, 2.89, 2.89, 2.89, 2.89, 2.89, 2.89, 2.89]}, "next_atom_beyond_those_A": 4.09, "Voronoi_volume_A3": 17.1}, "nearest_atom_to_that_site_now_A": 1.51, "Cl_to_that_A": 1.51, "over_the_lowest_form_eV": {"r²SCAN": 0.0}}, {"form": "B", "Cl": {"neighbours_A": {"Sc": [2.79, 2.81, 2.86, 2.88], "Al": [2.8, 2.82, 2.82, 2.83, 3.24, 3.25, 3.26, 3.26]}, "next_atom_beyond_those_A": 3.67, "Voronoi_volume_A3": 18.0, "from_the_nearest_Al_site_A": 0.37, "Bader_charge_e": -1.0}, "emptiest_Al_site_before_it_was_emptied": {"neighbours_A": {"Sc": [2.89, 2.89, 2.89, 2.89], "Al": [2.89, 2.89, 2.89, 2.89, 2.89, 2.89, 2.89, 2.89]}, "next_atom_beyond_those_A": 4.09, "Voronoi_volume_A3": 17.1}, "nearest_atom_to_that_site_now_A": 2.85, "Cl_to_that_A": 4.09, "over_the_lowest_form_eV": {"r²SCAN": 1.08}}], "main_hops": [{"hop": 1, "between_forms": ["B", "A"], "atoms_that_move_A": [["Al", 2.97], ["Cl", 1.66]], "Cl_at_the_top": {"neighbours_A": {"Al": [2.59, 2.79, 2.96, 3.16, 3.21], "Sc": [2.6, 2.75, 3.08]}, "next_atom_beyond_those_A": 3.28, "Voronoi_volume_A3": 19.3, "Bader_charge_e": -1.0}, "top_over_its_two_ends_eV": {"r²SCAN": [0.52, 1.6]}, "top_over_the_lowest_form_eV": {"r²SCAN": 1.6}}], "lowest_route_in_any_direction": {"hops_in_a_repeat": 5, "repeat_A": 4.09, "highest_hop": 1, "migration_barrier_eV": {"r²SCAN": 1.6, "PBEsol": 1.51, "RPBE": 1.41}}}], "at_the_boundary": [{"defect": "Cl in place of Al, with one Al vacancy", "searched": {"PET-MAD": {"starts": 292, "forms": 241, "paths": 312}, "r²SCAN": {"forms": 32, "paths": 22, "further_tops_looked_at": 9}}, "forms": [{"form": "A", "Cl": {"height_A": 0.42, "neighbours_A": {"Al": [2.46], "Sc": [2.58, 2.59]}, "next_atom_beyond_those_A": 3.3, "Voronoi_volume_A3": 22.4, "from_the_nearest_Al_site_A": 1.3}, "emptiest_Al_site_before_it_was_emptied": {"height_A": 1.78, "neighbours_A": {"Al": [2.65, 2.74, 2.77, 2.77, 2.78, 2.8], "Sc": [2.86, 2.86, 3.0, 3.0]}, "next_atom_beyond_those_A": 3.95, "Voronoi_volume_A3": 17.3}, "nearest_atom_to_that_site_now_A": 1.36, "Cl_to_that_A": 1.36, "over_the_lowest_form_eV": {"r²SCAN": 0.0}}, {"form": "B", "Cl": {"height_A": 0.17, "neighbours_A": {"Al": [2.24, 2.82, 2.85], "Sc": [2.56, 2.57]}, "next_atom_beyond_those_A": 3.15, "Voronoi_volume_A3": 18.0, "from_the_nearest_Al_site_A": 0.8}, "emptiest_Al_site_before_it_was_emptied": {"height_A": 0.86, "neighbours_A": {"Al": [2.65, 2.7, 2.72, 2.72, 2.72, 2.76, 2.82, 2.82], "Sc": [3.01, 3.01]}, "next_atom_beyond_those_A": 3.91, "Voronoi_volume_A3": 16.8}, "nearest_atom_to_that_site_now_A": 2.54, "Cl_to_that_A": 4.16, "over_the_lowest_form_eV": {"r²SCAN": 0.65}}, {"form": "C", "Cl": {"height_A": 1.21, "neighbours_A": {"Sc": [2.54, 2.59, 2.59]}, "next_atom_beyond_those_A": 3.09, "Voronoi_volume_A3": 23.8, "from_the_nearest_Al_site_A": 1.24}, "emptiest_Al_site_before_it_was_emptied": {"height_A": 0.65, "neighbours_A": {"Al": [2.54, 2.76, 2.78, 2.78, 2.92, 2.92], "Sc": [2.89, 2.89, 3.2, 3.2]}, "next_atom_beyond_those_A": 3.94, "Voronoi_volume_A3": 18.7}, "nearest_atom_to_that_site_now_A": 2.08, "Cl_to_that_A": 2.27, "host_atoms_well_off_their_sites": 1, "over_the_lowest_form_eV": {"r²SCAN": 0.66}}, {"form": "D", "Cl": {"height_A": 0.88, "neighbours_A": {"Sc": [2.55, 2.58, 2.64], "Al": [2.56, 2.77]}, "next_atom_beyond_those_A": 3.16, "Voronoi_volume_A3": 19.5, "from_the_nearest_Al_site_A": 0.76}, "emptiest_Al_site_before_it_was_emptied": {"height_A": 0.86, "neighbours_A": {"Al": [2.65, 2.7, 2.72, 2.72, 2.72, 2.76, 2.82, 2.82], "Sc": [3.01, 3.01]}, "next_atom_beyond_those_A": 3.91, "Voronoi_volume_A3": 16.8}, "nearest_atom_to_that_site_now_A": 2.58, "Cl_to_that_A": 3.21, "over_the_lowest_form_eV": {"r²SCAN": 0.89}}, {"form": "E", "Cl": {"height_A": 0.19, "neighbours_A": {"Al": [2.25, 2.82, 2.92], "Sc": [2.56, 2.69]}, "next_atom_beyond_those_A": 3.09, "Voronoi_volume_A3": 19.6, "from_the_nearest_Al_site_A": 0.75}, "emptiest_Al_site_before_it_was_emptied": {"height_A": 1.24, "neighbours_A": {"Al": [2.75, 2.75, 2.82, 2.82, 2.92, 2.93, 2.94, 2.94, 3.5], "Sc": [2.9, 2.9, 3.22]}, "next_atom_beyond_those_A": 4.06, "Voronoi_volume_A3": 18.1}, "nearest_atom_to_that_site_now_A": 2.69, "Cl_to_that_A": 3.07, "over_the_lowest_form_eV": {"r²SCAN": 1.0}}, {"form": "F", "Cl": {"height_A": 0.28, "neighbours_A": {"Al": [2.34], "Sc": [2.47, 2.64, 2.65]}, "next_atom_beyond_those_A": 3.14, "Voronoi_volume_A3": 19.6, "from_the_nearest_Al_site_A": 0.9}, "emptiest_Al_site_before_it_was_emptied": {"height_A": 0.65, "neighbours_A": {"Al": [2.54, 2.76, 2.78, 2.78, 2.92, 2.92], "Sc": [2.89, 2.89, 3.2, 3.2]}, "next_atom_beyond_those_A": 3.94, "Voronoi_volume_A3": 18.7}, "nearest_atom_to_that_site_now_A": 2.15, "Cl_to_that_A": 4.18, "over_the_lowest_form_eV": {"r²SCAN": 1.3}}, {"form": "G", "Cl": {"height_A": 1.26, "neighbours_A": {"Sc": [2.51, 2.55, 2.56]}, "next_atom_beyond_those_A": 3.06, "Voronoi_volume_A3": 21.7, "from_the_nearest_Al_site_A": 1.23}, "emptiest_Al_site_before_it_was_emptied": {"height_A": 0.55, "neighbours_A": {"Al": [2.72, 2.74, 2.74, 2.74, 2.75, 2.75, 2.76], "Sc": [2.89, 2.9, 2.9]}, "next_atom_beyond_those_A": 3.92, "Voronoi_volume_A3": 16.5}, "nearest_atom_to_that_site_now_A": 2.56, "Cl_to_that_A": 4.09, "over_the_lowest_form_eV": {"r²SCAN": 1.44}}, {"form": "H", "Cl": {"height_A": 1.28, "neighbours_A": {"Sc": [2.5, 2.55, 2.57]}, "next_atom_beyond_those_A": 3.06, "Voronoi_volume_A3": 21.6, "from_the_nearest_Al_site_A": 1.21}, "emptiest_Al_site_before_it_was_emptied": {"height_A": 2.92, "neighbours_A": {"Al": [2.72, 2.72, 2.87, 2.87, 2.88, 2.9, 2.91, 2.91], "Sc": [2.91, 2.91, 3.05, 3.05]}, "next_atom_beyond_those_A": 3.95, "Voronoi_volume_A3": 17.1}, "nearest_atom_to_that_site_now_A": 2.43, "Cl_to_that_A": 4.98, "over_the_lowest_form_eV": {"r²SCAN": 1.71}}], "main_hops": [{"hop": 1, "between_forms": ["D", "E"], "atoms_that_move_A": [["Cl", 3.43]], "Cl_at_the_top": {"height_A": 1.19, "neighbours_A": {"Al": [2.4, 2.52, 2.66]}, "next_atom_beyond_those_A": 3.01, "Voronoi_volume_A3": 21.9}, "top_over_its_two_ends_eV": {"r²SCAN": [0.63, 0.52]}, "top_over_the_lowest_form_eV": {"r²SCAN": 1.52}}, {"hop": 2, "between_forms": ["B", "E"], "atoms_that_move_A": [["Al", 2.77]], "Al_at_the_top": {"height_A": 0.86, "neighbours_A": {"Al": [2.52, 2.62, 2.66, 2.83, 3.19], "Sc": [3.1]}, "next_atom_beyond_those_A": 3.23, "Voronoi_volume_A3": 21.9}, "top_over_its_two_ends_eV": {"r²SCAN": [0.9, 0.55]}, "top_over_the_lowest_form_eV": {"r²SCAN": 1.56}}, {"hop": 3, "between_forms": ["F", "C"], "atoms_that_move_A": [["Al", 4.63], ["Cl", 2.24]], "Cl_at_the_top": {"height_A": 0.33, "neighbours_A": {"Al": [2.37], "Sc": [2.45, 2.67, 2.69]}, "next_atom_beyond_those_A": 2.97, "Voronoi_volume_A3": 19.3}, "top_over_its_two_ends_eV": {"r²SCAN": [0.62, 1.27]}, "top_over_the_lowest_form_eV": {"r²SCAN": 1.93}}, {"hop": 4, "between_forms": ["G", "H"], "atoms_that_move_A": [["Al", 2.51]], "Al_at_the_top": {"height_A": 1.64, "neighbours_A": {"Al": [2.56, 2.57, 2.94, 2.96, 3.16], "Sc": [2.76, 2.78]}, "next_atom_beyond_those_A": 3.59, "Voronoi_volume_A3": 21.0}, "top_over_its_two_ends_eV": {"r²SCAN": [0.82, 0.54]}, "top_over_the_lowest_form_eV": {"r²SCAN": 2.26}}], "lowest_route_along_[001]": {"hops_in_a_repeat": 12, "repeat_A": {"[001]": 4.09, "[1-30]": 0.0}, "highest_hop": 2, "migration_barrier_eV": {"r²SCAN": 1.56, "PBEsol": 1.38, "RPBE": 1.32}}, "lowest_route_along_[1-30]": {"hops_in_a_repeat": 27, "repeat_A": {"[001]": 4.09, "[1-30]": 12.92}, "highest_hop": 4, "migration_barrier_eV": {"r²SCAN": 2.26, "PBEsol": 2.21, "RPBE": 1.99}}}], "result": {"in the perfect crystal": {"migration_barrier_eV": {"r²SCAN": 1.6, "PBEsol": 1.51, "RPBE": 1.41}}, "along [001]": {"migration_barrier_eV": {"r²SCAN": 1.56, "PBEsol": 1.38, "RPBE": 1.32}}, "along [1-30]": {"migration_barrier_eV": {"r²SCAN": 2.26, "PBEsol": 2.21, "RPBE": 1.99}}, "segregation_energy_eV_negative_if_bound": {"r²SCAN": -2.47, "PBEsol": -2.31, "RPBE": -2.11}, "easiest_top_over_the_lowest_state_in_the_perfect_crystal_eV": {"r²SCAN": -0.92, "PBEsol": -0.93, "RPBE": -0.79}, "easiest_direction_less_the_perfect_crystal_eV": {"r²SCAN": -0.04, "PBEsol": -0.13, "RPBE": -0.09}, "agreement": "In PBEsol and RPBE the migration barrier is lower along the boundary. In r²SCAN the difference is within 0.05 eV of zero. They span 0.09 eV, or 69% of the largest.", "with_the_segregation_energy_counted": {"about": "That difference plus the segregation energy is the change in the activation energy of the flux that this defect carries, while it's dilute and in equilibrium with the perfect crystal. A strongly bound one soon fills its sites, and then gains less. Another defect may carry more.", "easiest_direction_less_the_perfect_crystal_eV": {"r²SCAN": -2.51, "PBEsol": -2.44, "RPBE": -2.2}, "agreement": "The methods agree on the sign. In r²SCAN, PBEsol and RPBE that flux has a lower activation energy along the boundary. They span 0.31 eV, or 12% of the largest."}, "log10_rates": {"about": "The common logarithm of (kT/h) exp(−E/kT), per second, with that migration barrier as E. The prefactor is assumed, and entropies and correlation are left out, so it may be off by a few powers of ten. It's for a defect that is already there.", "at_100_C": {"easiest direction": {"r²SCAN": -8.2, "PBEsol": -5.7, "RPBE": -4.9, "spread": 3.3}, "perfect crystal": {"r²SCAN": -8.7, "PBEsol": -7.5, "RPBE": -6.2, "spread": 2.5}}, "at_400_C": {"easiest direction": {"r²SCAN": 1.5, "PBEsol": 2.8, "RPBE": 3.3, "spread": 1.8}, "perfect crystal": {"r²SCAN": 1.2, "PBEsol": 1.8, "RPBE": 2.6, "spread": 1.4}}}}, "structures": {"of": "Cl in place of Al, with one Al vacancy, at the boundary, relaxed in r²SCAN", "cell_A": [[8.1732, 0.0, 0.0], [4.0866, 12.923, 0.0], [0.0, 0.0, 29.1493]], "boundary_at_z_A": 14.57, "symbols": "Sc Sc Sc Sc Sc Sc Al Al Al Al Al Al Al Al Al Al Al Al Al Al Al Al Al Al Sc Sc Sc Sc Sc Sc Sc Sc Sc Sc Sc Sc Sc Sc Sc Sc Sc Sc Sc Sc Sc Sc Sc Sc Sc Sc Sc Sc Sc Sc Sc Sc Sc Sc Sc Sc Sc Sc Al Al Al Al Al Al Al Al Al Al Al Al Al Al Al Al Al Al Al Al Al Al Al Al Al Al Al Al Al Al Al Al Al Al Al Al Al Al Al Al Al Al Al Al Al Al Al Al Al Al Al Al Al Al Al Al Al Al Al Al Al Al Al Al Al Al Al Al Al Al Al Al Al Al Al Al Al Al Al Al Al Al Al Al Al Al Al Al Al Al Al Al Al Al Al Al Al Al Al Al Al Al Al Al Al Al Al Al Al Al Al Al Cl", "lowest_form_A": [[3.06, 11.27, 1.95], [1.02, 10.69, 28.38], [1.02, 3.98, 28.72], [7.15, 11.27, 1.95], [5.11, 10.69, 28.38], [5.11, 3.98, 28.72], [3.06, 8.68, 0.65], [3.06, 2.18, 0.86], [1.02, 6.67, 1.2], [1.02, 0.28, 1.24], [3.06, 4.71, 1.86], [3.06, 8.88, 27.26], [3.06, 2.26, 27.37], [3.06, 12.73, 28.6], [3.06, 6.12, 28.77], [7.15, 8.68, 0.65], [7.15, 2.18, 0.86], [5.11, 6.67, 1.2], [5.11, 0.28, 1.24], [7.15, 4.71, 1.86], [7.15, 8.88, 27.26], [7.15, 2.26, 27.37], [7.15, 12.73, 28.6], [7.15, 6.12, 28.77], [3.07, 7.36, 3.22], [3.07, 3.51, 4.54], [3.06, 12.53, 5.79], [3.06, 8.65, 7.11], [3.06, 4.77, 8.42], [3.07, 0.89, 9.66], [3.04, 9.93, 10.93], [3.07, 6.0, 12.4], [3.09, 2.18, 13.81], [3.05, 8.97, 14.17], [1.02, 1.71, 16.53], [1.02, 5.57, 17.8], [1.02, 9.43, 19.1], [1.02, 0.4, 20.39], [1.02, 4.28, 21.68], [1.02, 8.15, 22.99], [1.02, 12.04, 24.25], [1.02, 2.97, 25.49], [1.02, 6.9, 26.94], [7.15, 7.35, 3.22], [7.15, 3.51, 4.54], [7.15, 12.53, 5.79], [7.15, 8.65, 7.11], [7.15, 4.77, 8.42], [7.14, 0.89, 9.66], [7.17, 9.93, 10.92], [7.15, 6.0, 12.4], [7.12, 2.18, 13.81], [7.17, 8.97, 14.16], [5.11, 1.67, 16.52], [5.11, 5.58, 17.79], [5.11, 9.43, 19.12], [5.11, 0.39, 20.35], [5.11, 4.28, 21.68], [5.11, 8.15, 23.0], [5.11, 12.04, 24.25], [5.11, 2.97, 25.49], [5.11, 6.9, 26.94], [1.02, 9.31, 2.44], [1.02, 2.92, 2.5], [3.07, 0.92, 3.26], [1.02, 11.9, 3.85], [1.02, 5.43, 3.85], [3.06, 9.94, 4.49], [1.02, 8.01, 5.15], [1.02, 1.56, 5.15], [3.06, 6.08, 5.82], [1.02, 10.58, 6.44], [1.02, 4.14, 6.47], [3.06, 2.19, 7.11], [1.02, 0.26, 7.73], [1.02, 6.71, 7.75], [3.06, 11.23, 8.38], [1.02, 9.28, 9.05], [1.02, 2.83, 9.07], [3.07, 7.34, 9.74], [1.02, 11.89, 10.39], [1.02, 5.44, 10.37], [3.07, 3.43, 11.02], [1.02, 1.47, 11.66], [1.02, 7.97, 11.67], [3.11, 12.51, 12.28], [1.02, 3.98, 12.69], [1.02, 0.18, 14.07], [1.02, 6.85, 14.21], [1.02, 4.28, 15.22], [3.06, 6.27, 15.8], [3.1, 12.68, 15.9], [1.02, 8.23, 16.48], [3.07, 3.63, 17.01], [3.04, 10.06, 17.07], [1.02, 11.97, 17.7], [3.06, 1.04, 18.44], [3.06, 7.52, 18.42], [1.02, 2.99, 19.07], [3.07, 4.93, 19.73], [3.06, 11.38, 19.71], [1.02, 6.86, 20.39], [3.07, 2.34, 21.01], [3.07, 8.79, 21.04], [1.02, 10.73, 21.67], [3.06, 12.66, 22.3], [3.06, 6.22, 22.32], [1.02, 1.69, 22.95], [3.06, 3.64, 23.62], [3.07, 10.09, 23.64], [1.02, 5.57, 24.32], [3.07, 1.03, 24.88], [3.07, 7.46, 24.94], [1.02, 9.49, 25.59], [3.06, 11.4, 26.23], [3.06, 4.86, 26.34], [1.02, 0.45, 26.9], [5.11, 9.31, 2.43], [5.11, 2.92, 2.5], [7.15, 0.92, 3.26], [5.11, 11.9, 3.85], [5.11, 5.43, 3.85], [7.15, 9.94, 4.49], [5.11, 8.01, 5.15], [5.11, 1.56, 5.16], [7.15, 6.08, 5.82], [5.11, 10.59, 6.44], [5.11, 4.14, 6.47], [7.15, 2.19, 7.11], [5.11, 0.25, 7.74], [5.11, 6.71, 7.75], [7.16, 11.23, 8.38], [5.11, 9.27, 9.05], [5.11, 2.84, 9.06], [7.14, 7.34, 9.74], [5.11, 11.88, 10.28], [5.11, 5.45, 10.37], [7.14, 3.43, 11.02], [5.11, 1.48, 11.66], [5.11, 8.05, 11.77], [7.11, 12.5, 12.28], [5.11, 4.01, 12.69], [5.11, 10.66, 12.79], [5.11, 0.1, 14.08], [5.11, 6.82, 14.23], [5.11, 4.26, 15.22], [5.11, 10.75, 15.46], [7.16, 6.27, 15.8], [7.12, 12.68, 15.9], [5.11, 8.24, 16.46], [7.15, 3.63, 17.0], [7.17, 10.06, 17.07], [5.11, 12.04, 17.86], [7.15, 1.04, 18.43], [7.15, 7.52, 18.42], [5.11, 2.99, 19.06], [7.15, 4.93, 19.73], [7.15, 11.38, 19.71], [5.11, 6.86, 20.39], [7.15, 2.34, 21.01], [7.15, 8.79, 21.04], [5.11, 10.73, 21.68], [7.16, 12.66, 22.3], [7.15, 6.22, 22.32], [5.11, 1.69, 22.94], [7.15, 3.64, 23.62], [7.15, 10.09, 23.64], [5.11, 5.57, 24.32], [7.15, 1.03, 24.88], [7.15, 7.46, 24.94], [5.11, 9.49, 25.59], [7.15, 11.4, 26.23], [7.15, 4.86, 26.34], [5.11, 0.45, 26.9], [1.03, 10.57, 14.15]], "top_of_the_easiest_route_A": [[3.06, 11.27, 1.95], [1.02, 10.69, 28.38], [1.02, 3.98, 28.72], [7.15, 11.27, 1.95], [5.11, 10.69, 28.38], [5.11, 3.98, 28.72], [3.06, 8.68, 0.65], [3.06, 2.18, 0.86], [1.02, 6.67, 1.2], [1.02, 0.28, 1.24], [3.06, 4.71, 1.86], [3.06, 8.88, 27.26], [3.06, 2.26, 27.37], [3.06, 12.73, 28.6], [3.06, 6.12, 28.77], [7.15, 8.68, 0.65], [7.15, 2.18, 0.86], [5.11, 6.67, 1.2], [5.11, 0.28, 1.24], [7.15, 4.71, 1.86], [7.15, 8.88, 27.26], [7.15, 2.26, 27.37], [7.15, 12.73, 28.6], [7.15, 6.12, 28.77], [3.07, 7.37, 3.21], [3.07, 3.54, 4.53], [3.07, 12.57, 5.78], [3.07, 8.69, 7.1], [3.07, 4.83, 8.41], [3.06, 0.94, 9.65], [3.09, 10.01, 10.89], [3.07, 6.09, 12.38], [3.11, 2.32, 13.79], [3.11, 8.95, 14.18], [0.98, 1.56, 16.52], [1.02, 5.49, 17.83], [1.02, 9.37, 19.14], [1.01, 0.35, 20.39], [1.02, 4.23, 21.69], [1.02, 8.11, 23.01], [1.02, 12.01, 24.26], [1.02, 2.95, 25.49], [1.02, 6.89, 26.95], [7.15, 7.37, 3.21], [7.16, 3.54, 4.53], [7.15, 12.57, 5.78], [7.15, 8.69, 7.1], [7.16, 4.83, 8.41], [7.16, 0.94, 9.66], [7.13, 10.0, 10.91], [7.15, 6.09, 12.38], [7.15, 2.32, 13.75], [7.14, 8.96, 14.18], [5.1, 1.61, 16.52], [5.11, 5.53, 17.8], [5.1, 9.34, 19.19], [5.1, 0.34, 20.37], [5.11, 4.23, 21.69], [5.11, 8.11, 23.01], [5.11, 12.01, 24.26], [5.11, 2.95, 25.48], [5.11, 6.89, 26.95], [1.02, 9.32, 2.43], [1.02, 2.93, 2.5], [3.06, 0.93, 3.25], [1.02, 11.92, 3.84], [1.02, 5.45, 3.85], [3.06, 9.97, 4.49], [1.02, 8.04, 5.14], [1.02, 1.59, 5.14], [3.07, 6.11, 5.81], [1.02, 10.63, 6.44], [1.02, 4.19, 6.46], [3.07, 2.24, 7.1], [1.02, 0.3, 7.72], [1.02, 6.76, 7.74], [3.08, 11.29, 8.35], [1.02, 9.32, 9.04], [1.02, 2.89, 9.04], [3.07, 7.4, 9.74], [1.02, 11.95, 10.17], [1.02, 5.52, 10.36], [3.08, 3.5, 11.01], [1.04, 1.61, 11.61], [1.03, 8.12, 11.76], [3.08, 12.55, 12.32], [1.03, 4.11, 12.7], [1.03, 10.78, 12.56], [1.12, 0.37, 13.94], [1.03, 6.81, 14.24], [1.01, 4.21, 15.25], [3.06, 6.24, 15.83], [4.1, 11.6, 15.44], [1.0, 8.13, 16.57], [3.06, 3.56, 17.0], [3.07, 9.93, 17.18], [1.01, 11.9, 17.73], [3.05, 0.98, 18.42], [3.07, 7.44, 18.44], [1.02, 2.92, 19.06], [3.06, 4.86, 19.73], [3.06, 11.31, 19.75], [1.02, 6.8, 20.41], [3.06, 2.29, 21.01], [3.06, 8.74, 21.07], [1.02, 10.68, 21.7], [3.06, 12.62, 22.32], [3.06, 6.17, 22.33], [1.01, 1.65, 22.95], [3.06, 3.61, 23.62], [3.06, 10.05, 23.66], [1.02, 5.54, 24.33], [3.06, 1.01, 24.88], [3.06, 7.44, 24.95], [1.02, 9.47, 25.6], [3.06, 11.39, 26.23], [3.06, 4.85, 26.34], [1.02, 0.44, 26.9], [5.11, 9.32, 2.43], [5.11, 2.93, 2.5], [7.16, 0.93, 3.25], [5.11, 11.92, 3.84], [5.11, 5.45, 3.85], [7.15, 9.97, 4.49], [5.11, 8.04, 5.14], [5.11, 1.59, 5.14], [7.15, 6.11, 5.81], [5.11, 10.63, 6.42], [5.11, 4.18, 6.46], [7.15, 2.24, 7.1], [5.11, 0.31, 7.71], [5.11, 6.76, 7.74], [7.14, 11.28, 8.35], [5.11, 9.33, 9.04], [5.11, 2.9, 9.06], [7.16, 7.41, 9.74], [5.11, 11.95, 10.33], [5.11, 5.53, 10.36], [7.16, 3.5, 11.0], [5.11, 1.58, 11.64], [5.11, 8.12, 11.81], [7.18, 12.54, 12.31], [5.12, 4.11, 12.68], [5.09, 10.75, 12.93], [5.14, 0.25, 14.03], [5.11, 6.83, 14.25], [5.11, 4.23, 15.24], [7.16, 6.23, 15.82], [7.11, 12.55, 15.9], [5.13, 8.28, 16.46], [7.14, 3.54, 17.0], [7.11, 10.01, 17.13], [5.11, 11.91, 17.88], [7.13, 0.95, 18.43], [7.15, 7.46, 18.44], [5.1, 2.93, 19.06], [7.14, 4.87, 19.73], [7.16, 11.32, 19.72], [5.11, 6.79, 20.41], [7.14, 2.29, 21.0], [7.15, 8.74, 21.07], [5.11, 10.69, 21.7], [7.15, 12.62, 22.31], [7.15, 6.17, 22.34], [5.11, 1.65, 22.94], [7.15, 3.61, 23.62], [7.15, 10.05, 23.66], [5.11, 5.54, 24.33], [7.15, 1.01, 24.88], [7.15, 7.44, 24.95], [5.11, 9.47, 25.6], [7.15, 11.39, 26.23], [7.15, 4.85, 26.34], [5.11, 0.44, 26.9], [1.05, 10.35, 14.75]]}, "run_times": ["search for forms and paths on the learned potential PET-MAD, 2 runs (175 atoms): 35 to 2,437 s each on 16 vCPUs (AMD EPYC, Intel Xeon).", "r²SCAN relaxations of forms, paths and saddles in the DFT code, 63 runs (107 to 175 atoms): 116 to 1,846 s each on 8 vCPUs (AMD EPYC, Intel Xeon).", "search for forms and paths on the learned potential PET-MAD, 16 runs (107 to 175 atoms): 3 to 860 s each on 8 vCPUs (AMD EPYC, Intel Xeon).", "force constants on the learned potential PET-MAD, from which DFT's optimiser starts, 2 runs (175 atoms): 46 to 55 s each on 8 vCPUs (AMD EPYC, Intel Xeon).", "r²SCAN relaxations of forms, paths and saddles in the DFT code, 2 runs (175 atoms): 15 to 23 s each on one H100.", "r²SCAN single point, with a search for lower electronic states, in the DFT code, 8 runs (175 to 176 atoms): 336 to 2,054 s each on 16 vCPUs (AMD EPYC, Intel Xeon, Intel Xeon 6975P-C).", "r²SCAN single point, with a search for lower electronic states, in the DFT code, 5 runs (175 atoms): 34 to 59 s each on one H100.", "PBEsol stresses of the perfect crystal, for its lattice, in the DFT code (4 atoms): 5 s on 16 vCPUs (AMD EPYC).", "PBEsol single point, with a search for lower electronic states, in the DFT code, 4 runs (175 atoms): 22 to 27 s each on one H100.", "RPBE stresses of the perfect crystal, for its lattice, in the DFT code (4 atoms): 5 s on 16 vCPUs (AMD EPYC).", "RPBE single point, with a search for lower electronic states, in the DFT code, 4 runs (175 atoms): 23 to 31 s each on one H100.", "PBEsol single point, with a search for lower electronic states, in the DFT code (176 atoms): 448 s on 16 vCPUs (AMD EPYC).", "RPBE single point, with a search for lower electronic states, in the DFT code (176 atoms): 256 s on 16 vCPUs (AMD EPYC).", "r²SCAN single point, with a search for lower electronic states, in the DFT code, 4 runs (107 to 108 atoms): 202 to 287 s each on 8 vCPUs (AMD EPYC 9755, Intel Xeon).", "PBEsol single point, with a search for lower electronic states, in the DFT code, 3 runs (107 to 108 atoms): 65 to 119 s each on 8 vCPUs (AMD EPYC).", "RPBE single point, with a search for lower electronic states, in the DFT code, 3 runs (107 to 108 atoms): 76 to 113 s each on 8 vCPUs (AMD EPYC, AMD EPYC 9755)."]}